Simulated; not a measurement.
{"reaction": "BBr(OH)2 + H2O → B(OH)3 + HBr", "what": "Protolysis in the gas: the OH of H2O takes the place of Br on B, and that leaves with its H.", "about": "One reaction of two uncharged molecules in the gas. The first is a precursor for atomic layer or chemical vapour deposition, a fragment of one or the product of its earlier exchanges, and the other a co-reactant, etchant, by-product or radical that it may meet. Such reactions run where doses overlap, and are only analogues of those on a surface. The reaction was listed by rule, so the same pair may react faster in another way, and its molecules may never have been made. Each is taken as a monomer, though some, such as BH3 and many of Al's, dimerise. Formulas show which atoms are joined, and no multiple bonds.", "method": {"program": "PySCF 2.15.1, in Gaussian basis sets with density fitting. Elements beyond Kr have scalar-relativistic core potentials, and lighter ones no relativity.", "search": "The learned potential OrbMol-v2 searched each molecule's shapes, conformers and spins. It sought the path from random guesses with the bonds half made, and by drawing the free molecules together, and followed each saddle down on both sides. Isomers of one complex are taken to interconvert freely.", "structures": "The lowest few forms of each molecule and the lowest path's saddles were relaxed in ωB97X-D3(BJ), in def2-TZVP with def2-SVP on C and H. So were that path's intermediates, and the reactants' complex and the deepest one where the potential binds them by over 34 kJ/mol, in one whole spin. That functional also gave the harmonic vibrations (by finite differences), the dipoles, the Mayer bond orders and the Hirshfeld charges, whose free atoms are spherical, spin-restricted Hartree–Fock ones.", "energies": "Single points on those structures in def2-TZVPD, with no counterpoise correction. ωB97M-V is the main method, and each molecule has the spin that is lowest in it. Open shells are unrestricted, and so is a singlet saddle, pair's complex or molecule with a partly filled d shell, where ωB97X-D3(BJ) finds that lower. Those states were tested for stability only in that functional, from which the others start. The d⁰ molecules of Cr, Ru and Os were tested too, unless a doubt says otherwise, but are taken as open shells only where all four functionals prefer that by 8 kJ/mol or more, since exact exchange favours it. Other singlet molecules are restricted and untested. r²SCAN has no exact exchange, and usually puts barriers too low. Spin–orbit coupling is left out, but for the levels of free O, OH and halogen atoms, which are from separate first-order PBE0 runs in our DFT code.", "CCSD(T)": "On restricted Hartree–Fock orbitals with a frozen core, in def2-TZVPP, plus MP2's change on going to def2-QZVPP. It isn't extrapolated to a complete basis. Transition metals' outer s and p shells, and the d shells of Ga to Br and In to I, are correlated in these valence bases with no counterpoise correction, which overbinds their saddles and complexes (by up to 26 kJ/mol, or 39%, in a few tests in MP2).", "thermal_terms": "Ideal gases at 1 bar, of rigid rotors with unscaled harmonic vibrations, each in one conformer. The entropy of modes under about 100 cm⁻¹ is damped by Grimme's formula. All the methods share these terms.", "rates": "Transition-state theory from the free reactants over each saddle, with Eckart's tunnelling. That is in series with their meeting, as hard spheres 5 Å across, and with the products' parting, by detailed balance with such a meeting (or for a single product, with its falling apart at kT/h). They're forward rates, in the limit of high pressure, with any complex in a steady state. An error of 10 kJ/mol changes one eightfold at 300 °C. The shared entropies' error can be tenfold too, and isn't in the spread."}, "known_errors": ["Against measurements on small molecules, ωB97M-V missed three of our five marks. Its reaction enthalpies are off by 7 kJ/mol on average (8%) in 27 cases with no transition metal, which passed, and by 20 (24%) in 14 with one, which missed. Its 16 rates of abstraction are off threefold on average, which passed. Its 12 other rates are off twentyfold, and their changes between like cases by 106%, which missed. The worst are its only two of transition metals: Ti(NMe2)4 with NH3 is ten million times too slow, for no known reason, and Fe(CO)4 with H2, which changes spin, 20,000 times too fast. Its 20 activation energies are off by 7 kJ/mol (42%), which missed. In that order CCSD(T), which lacks that Ti case, is off by 6%, 16%, elevenfold, eightfold and 21%. Four more cases have no calculated rate. Nearly all the rates are of silanes and germanes, and none is of Mo, W, Ru, Rh or Ir, nor of an exchange between centres, a silylation, an addition to an oxo or a transfer of O.", "In 47 random cases with a rate, most of them small, a separate search from other random starts gave one over ten times higher in 1 (2%), by 300,000 times, and over ten times lower in 2.", "DFT refines only the potential's lowest saddle for a stage, unless that fails. "], "molecules": {"BBr(OH)2": {"spin": "singlet", "reacting_bonds": ["B–Br 1.96 Å, order 1.19"], "charges_e": ["B +0.26"], "dipole_D": 0.91, "symmetry_number": 2}, "H2O": {"spin": "singlet", "reacting_bonds": ["H–O 0.96 Å, order 1.00"], "dipole_D": 2.05, "symmetry_number": 2}, "B(OH)3": {"spin": "singlet", "reacting_bonds": ["B–O 1.37 Å, order 1.41"], "charges_e": ["B +0.31"], "dipole_D": 0.0, "symmetry_number": 3}, "HBr": {"spin": "singlet", "reacting_bonds": ["H–Br 1.42 Å, order 0.99"], "dipole_D": 0.95, "symmetry_number": 1}}, "reaction_enthalpy_at_298_K_kJ_mol": {"ωB97M-V": -52.6, "PW6B95-D3(BJ)": -53.1, "PBE0-D3(BJ)": -47.9, "r²SCAN-D4": -50.3, "CCSD(T)": -51.6, "range": "5.2 kJ/mol, 10% of their mean size", "signs": "agree"}, "of_which_zero_point_kJ_mol": -2.5, "reaction_entropy_at_298_K_J_mol_K": -13.6, "ωB97M-V_reaction_free_energy_at_1_bar_kJ_mol": {"100 °C": -47.6, "200 °C": -46.2, "300 °C": -44.8, "400 °C": -43.4}, "paths": [{"whole_spin": "singlet", "tries": 312, "path": "The lowest found. A lower one may exist.", "stages": [{"saddle_between": "the reactants' complex and the products' complex, by descents in DFT", "imaginary_mode_cm-1": "308i", "enthalpy_over_the_free_reactants_at_298_K_kJ_mol": {"ωB97M-V": 28.5, "PW6B95-D3(BJ)": 30.7, "PBE0-D3(BJ)": 24.5, "r²SCAN-D4": 20.2, "CCSD(T)": 37.3, "range": "17.1 kJ/mol, 61% of their mean size", "signs": "agree"}, "of_which_zero_point_kJ_mol": 5.2, "entropy_at_298_K_J_mol_K": -144.1, "parting": ["B–Br 2.55 Å, order 0.49", "H–O 1.05 Å, order 0.70"], "forming": ["B–O 1.54 Å, order 0.85", "H–Br 1.95 Å, order 0.32"], "charge_on_the_first_reactants_atoms_e": -0.26, "structure_Å": "O 0.00 0.00 0.00; H -0.88 -0.05 -0.39; B 0.92 -0.75 -0.65; O 0.85 -1.09 -1.96; H 1.39 -1.85 -2.20; Br 1.24 -3.04 0.44; O 2.31 -0.50 -0.03; H 2.40 -1.47 0.36; H 2.20 0.10 0.73"}], "lowest_complexes_found": [{"what": "the reactants' complex", "enthalpy_over_the_free_reactants_at_298_K_kJ_mol": {"ωB97M-V": -30.1, "PW6B95-D3(BJ)": -28.3, "PBE0-D3(BJ)": -31.6, "r²SCAN-D4": -31.5, "range": "3.3 kJ/mol, 11% of their mean size", "signs": "agree"}, "entropy_at_298_K_J_mol_K": -112.9, "parting": ["B–Br 1.96 Å, order 1.14", "H–O 0.97 Å, order 0.97"], "forming": ["B–O 3.43 Å, order 0.00", "H–Br 2.69 Å, order 0.04"], "charge_on_the_first_reactants_atoms_e": -0.08}]}], "rates": {"°C": [100, 200, 300, 400], "log10_rate_constant_cm3_per_molecule_and_s": {"ωB97M-V": [-17.9, -16.9, -16.2, -15.7], "PW6B95-D3(BJ)": [-18.2, -17.1, -16.4, -15.9], "PBE0-D3(BJ)": [-17.3, -16.4, -15.8, -15.4], "r²SCAN-D4": [-16.7, -16.0, -15.4, -15.0], "CCSD(T)": [-19.1, -17.9, -17.0, -16.4], "range": [2.4, 1.9, 1.6, 1.4]}, "ωB97M-V_log10_chance_per_collision": [-8.7, -7.7, -7.0, -6.6], "ωB97M-V_limited_at_300_°C_by": "a saddle", "ωB97M-V_tunnelling_factor_at_the_highest_saddle": [1.1, 1.0, 1.0, 1.0]}, "run_times": ["search over shapes, conformers and spins, with the learned potential OrbMol-v2, 4 runs (2 to 7 atoms): 13 to 27 s each on 4 vCPUs (AMD EPYC, Intel Xeon).", "ωB97X-D3(BJ) relaxations and vibrations, and single points in four functionals, in PySCF (6 atoms): 85 s on 8 vCPUs (AMD EPYC).", "ωB97X-D3(BJ) relaxations and vibrations, and single points in four functionals, in PySCF, 3 runs (2 to 7 atoms): 10 to 156 s each on 4 vCPUs (AMD EPYC, Intel Xeon).", "search for a reaction's path, with the learned potential OrbMol-v2, 2 runs (9 atoms): 178 to 331 s each on 16 vCPUs (AMD EPYC).", "ωB97X-D3(BJ) saddle search and vibrations, and single points in four functionals, in PySCF (9 atoms): 711 s on 8 vCPUs (AMD EPYC).", "ωB97X-D3(BJ) relaxation of a complex, its vibrations, and single points in four functionals, in PySCF (9 atoms): 492 s on 8 vCPUs (AMD EPYC).", "CCSD(T) in a triple-zeta basis, and MP2 in that and a quadruple-zeta one, in PySCF, 2 runs (6 to 9 atoms): 100 to 648 s each on 8 vCPUs (AMD EPYC).", "CCSD(T) in a triple-zeta basis, and MP2 in that and a quadruple-zeta one, in PySCF, 3 runs (2 to 7 atoms): 5 to 126 s each on 4 vCPUs (AMD EPYC, Intel Xeon)."]}